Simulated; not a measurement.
{"material": "Im-3 IrAs₃(110) on F-43m BeS(110)", "family": "junctions of semiconductors and insulators", "design": {"substrate": "BeS", "film": "IrAs3", "fit": 1}, "method": "One abrupt interface between two stoichiometric slabs in vacuum, at 0 K, with the film strained to the substrate. Indices are on the axes of each space group's standard setting. Each crystal was relaxed beforehand in r²SCAN+rVV10 in VASP. The learned potential PET-MAD ranked its faces and endings, and with D3 chose the arrangement, and but for magnetic metals and some other magnets set the film's thinning and inner displacements and each slab's far face, which DFT holds as they are. r²SCAN+rVV10 in our DFT code (PAW, 480 eV, dipole correction) relaxed up to 6 Å on each side of the interface, and the same atoms of each slab alone, for up to three pairs of endings. The values are those of the pair with the highest work of separation less the cost of its two cuts, which is the potential's less what the bare slabs gain in DFT. Band edges are those of the unstrained bulk crystals in HSE06, plus any spin–orbit shift from r²SCAN in VASP, lined up by the atoms' potentials in each slab's middle, and followed to the interface along any field there.", "check_against_measurements": {"summary": "The valence offsets were compared with published measurements on 103 pairs, whatever face was measured, and the conduction offsets on 40, many of them derived from measured gaps. They were 0.91 and 0.93 eV off (root mean square). Half of the valence offsets were within 0.38 eV, but 19 missed by over 1 eV, and the worst by 3.9 eV. Sorted afterwards, those with a face that is said to be made neutral by a partly filled plane, or with a warning of a field, did no better than predicting no change, and those with a gap of over 6 eV were about 1.2 eV off. The work and the dipole are unchecked. About a fifth of the library was added after this comparison: most of its magnets, ordered alloys and semimetals, every crystal of over 24 atoms, and those with Pr, Nd or a noble gas.", "properties": {"valence offset": {"bar": "missed, with a mean error in a change of 0.92 eV, against a bar of 0.35 and 1.76 for predicting no change", "least_change_taken_as_resolved": "0.95 eV"}, "conduction offset": {"bar": "missed, with a mean error in a change of 0.70 eV, against a bar of 0.35 and 1.42 for predicting no change", "least_change_taken_as_resolved": "0.95 eV"}}}, "known_limit": "Our DFT code often warns that a k-mesh, which is shifted off Γ, lacks the crystal's symmetry. For 107 bulk crystals with that warning, the HSE06 gaps were within 0.1 eV of VASP's. Its effect on the slabs is untested.", "warnings": ["Nothing tests how far the two crystals would react in time, or whether this interface could be grown. Other faces, endings or oxygen contents can give very different values."], "caution": "Some of these results are doubtful; see the notes after them.", "substrate": {"formula": "BeS", "space_group": "F-43m", "lattice_lengths_A": [4.865, 4.865, 4.865], "face": "(110)", "cells_in_the_ending": 1, "outer_planes_before_relaxing": "BeS, BeS at 1.7 Å", "on_the_relaxed_bare_face": "each element's outermost atom lies at a depth of 0.0 Å for S and 0.5 Å for Be", "hse06_gap_eV": 4.08, "r2scan_rvv10_gap_without_spin_orbit_coupling_eV": 3.53, "spin_orbit_coupling_included": false, "bare_ionisation_energy_eV": 7.18, "bare_electron_affinity_eV": 3.1}, "film": {"formula": "IrAs3", "space_group": "Im-3", "lattice_lengths_A": [8.492, 8.492, 8.492], "face": "(110)", "cells_in_the_ending": 1, "outer_planes_before_relaxing": "Ir, As₂ at 0.9 Å, As at 1.2 Å, As₂ at 2.1 Å (the cut goes through a plane of Ir₂, and leaves it partly filled, with Ir)", "on_the_relaxed_bare_face": "each element's outermost atom lies at a depth of 0.0 Å for Ir and 0.3 Å for As", "note": "The lattice lengths are the unstrained crystal's, and the bare levels the strained film's.", "hse06_gap_eV": 0.73, "r2scan_rvv10_gap_without_spin_orbit_coupling_eV": 0.4, "spin_orbit_coupling_included": true, "bare_ionisation_energy_eV": 4.28, "bare_electron_affinity_eV": 3.55}, "fit": "2 cells of IrAs₃(110) on 6 of BeS(110), with [001] along [1-1-1], in 100.4 Å² and 260 atoms; the film is strained by −0.8% and −0.8% in the plane and +0.7% along its normal", "values": {"valence_offset_eV": 2.89, "conduction_offset_eV": -0.46, "work_of_separation_J_per_m2": 0.66, "shortest_distance_across_A": 2.22, "interface_dipole_eV": -0.01, "alignment": "straddling (type I), with the lower conduction edge in IrAs₃ and the higher valence edge in IrAs₃"}, "standard_errors": {}, "definitions": {"valence_offset_eV": "The film's valence edge less the substrate's.", "conduction_offset_eV": "The film's conduction edge less the substrate's.", "work_of_separation_J_per_m2": "The energy to part the interface into two relaxed slabs, with the film still strained.", "shortest_distance_across_A": "The shortest distance between an atom of the substrate and one of the film.", "interface_dipole_eV": "How far joining raises the film's levels against the substrate's, from where a common vacuum level puts them."}, "search": ["the learned potential PET-MAD, with D3's dispersion, relaxed 64 placings of 2 pairs of endings, and has a work of separation of 0.76 J/m² for this one", "BeS ends, before relaxing and in one cell of its face, in BeS, BeS at 1.7 Å", "IrAs₃ ends, before relaxing and in one cell of its face, in Ir, As₂ at 0.9 Å, As at 1.2 Å, As₂ at 2.1 Å (the cut goes through a plane of Ir₂, and leaves it partly filled, with Ir)"], "other_endings": ["in the same DFT with IrAs₃ ending in IrAs, As₂ at 0.9 Å, As at 1.8 Å, As₂ at 2.1 Å (the cut goes through a plane of Ir₂As₂, and leaves it partly filled, with IrAs), which ranks 0.28 J/m² behind: valence offset +2.26 eV, conduction offset −1.09 eV, dipole −0.50 eV and work of separation 0.60 J/m², with a bare ionisation energy of 4.42 eV for IrAs₃ and As–Be nearest across (its joined cell's furthest atom, of As, moved 2.29 Å; less sure, for states deep in a bare slab's gap, a rearranged joined cell and a rearranged bare slab)"], "bonding": "shortest distance across 2.22 Å (Ir–Be, the film's atom first); contacts within 1.17 times their covalent radii and 0.7 Å of both atoms' shortest: Ir–Be 1.0 per nm² at 2.22 Å, As–Be 1.0 per nm² at 2.22 Å, Ir–S 3.0 per nm² at 2.44–2.68 Å, As–S 1.0 per nm² at 2.46 Å", "structure": {"cell_A": [[6.88, 4.865, 0.0], [-6.88, 9.729, 0.0], [0.0, 0.0, 56.0]], "symbols": "Be S Be S Be S Be S Be S Be S Be S Be S Be S Be S Be S Be S Be S Be S Be S Be S Be S Be S Be S Be S Be S Be S Be S Be S Be S Be S Be S Be S Be S Be S Be S Be S Be S Be S Be S Be S Be S Be S Be S Be S Be S Be S Be S Be S Be S Be S Be S Be S Be S Be S Be S Be S Be S Be S Be S Be S Be S Be S Be S Be S Be S Be S Be S Be S Be S Be S Ir As As As As As As Ir Ir As As As As As As Ir Ir As As As As As As Ir Ir As As As As As As Ir Ir As As As As As As Ir Ir As As As As As As Ir Ir As As As As As As Ir Ir As As As As As As Ir Ir As As As As As As Ir Ir As As As As As As Ir Ir As As As As As As Ir Ir As As As As As As Ir Ir As As As As As As Ir Ir As As As As As As Ir Ir As As As As As As Ir Ir As As As As As As Ir", "substrate_atoms": 132, "positions_from_the_learned_potential_A": [[3.44, 9.39, 7.22], [-1.72, 8.45, 6.73], [-1.72, 7.3, 8.48], [-3.44, 6.08, 8.54], [3.44, 9.73, 10.27], [-1.72, 8.51, 10.24], [-1.72, 7.3, 11.96], [-3.44, 6.08, 11.96], [3.44, 9.73, 13.68], [-1.72, 8.51, 13.68], [-1.72, 7.3, 15.4], [-3.44, 6.08, 15.4], [3.44, 9.73, 17.12], [-1.72, 8.51, 17.12], [-1.72, 7.3, 18.84], [-3.44, 6.08, 18.84], [3.42, 9.72, 20.48], [-1.73, 8.54, 20.54], [-1.75, 7.31, 22.23], [-3.47, 6.11, 22.14], [3.44, 9.44, 23.38], [-1.79, 8.3, 24.01], [-3.44, 9.39, 7.22], [-1.72, 13.32, 6.73], [-1.72, 12.16, 8.48], [-3.44, 10.95, 8.54], [-3.44, 9.73, 10.27], [-1.72, 13.37, 10.24], [-1.72, 12.16, 11.96], [-3.44, 10.95, 11.96], [-3.44, 9.73, 13.68], [-1.72, 13.38, 13.68], [-1.72, 12.16, 15.4], [-3.44, 10.95, 15.4], [-3.44, 9.73, 17.12], [5.16, 3.65, 17.12], [-1.72, 12.16, 18.84], [-3.44, 10.95, 18.84], [-3.46, 9.74, 20.55], [-1.7, 13.37, 20.56], [-1.69, 12.13, 22.26], [-3.45, 10.95, 22.34], [-3.44, 9.37, 23.67], [5.14, 3.67, 23.96], [-0.0, 14.26, 7.22], [1.72, 3.59, 6.73], [1.72, 2.43, 8.48], [0.0, 1.22, 8.54], [0.0, 14.59, 10.27], [1.72, 3.64, 10.24], [1.72, 2.43, 11.96], [-0.0, 1.22, 11.96], [0.0, 14.59, 13.68], [1.72, 3.65, 13.68], [1.72, 2.43, 15.4], [0.0, 1.22, 15.4], [-0.0, 14.59, 17.12], [1.72, 3.65, 17.12], [1.72, 2.43, 18.84], [0.0, 1.22, 18.84], [-6.86, 9.74, 20.56], [1.73, 3.64, 20.59], [1.71, 2.43, 22.32], [0.02, 1.21, 22.35], [-6.8, 9.69, 24.06], [1.71, 3.87, 24.02], [-0.0, 4.53, 7.22], [1.72, 8.45, 6.73], [1.72, 7.3, 8.48], [0.0, 6.08, 8.54], [0.0, 4.86, 10.27], [1.72, 8.51, 10.24], [1.72, 7.3, 11.96], [-0.0, 6.08, 11.96], [0.0, 4.86, 13.68], [1.72, 8.51, 13.68], [1.72, 7.3, 15.4], [0.0, 6.08, 15.4], [0.0, 4.86, 17.12], [1.72, 8.51, 17.12], [1.72, 7.3, 18.84], [-0.0, 6.08, 18.84], [0.01, 4.87, 20.53], [1.7, 8.52, 20.55], [1.74, 7.32, 22.26], [-0.01, 6.13, 22.24], [-0.1, 4.84, 23.8], [1.78, 8.41, 24.02], [-0.0, 9.39, 7.22], [-5.16, 8.45, 6.73], [-5.16, 7.3, 8.48], [0.0, 10.95, 8.54], [0.0, 9.73, 10.27], [-5.16, 8.51, 10.24], [1.72, 12.16, 11.96], [-0.0, 10.95, 11.96], [0.0, 9.73, 13.68], [-5.16, 8.51, 13.68], [1.72, 12.16, 15.4], [-0.0, 10.95, 15.4], [0.0, 9.73, 17.12], [-5.16, 8.51, 17.12], [1.72, 12.16, 18.84], [-0.0, 10.95, 18.84], [-0.01, 9.75, 20.56], [-5.17, 8.51, 20.59], [1.66, 12.16, 22.34], [-0.02, 10.89, 22.36], [-0.06, 9.43, 23.93], [-5.17, 8.44, 24.13], [3.44, 4.53, 7.22], [-1.72, 3.59, 6.73], [-1.72, 2.43, 8.48], [3.44, 6.08, 8.54], [3.44, 4.86, 10.27], [-1.72, 3.64, 10.24], [-1.72, 2.43, 11.96], [3.44, 6.08, 11.96], [3.44, 4.86, 13.68], [-1.72, 3.65, 13.68], [5.16, 7.3, 15.4], [3.44, 6.08, 15.4], [3.44, 4.86, 17.12], [-1.72, 3.65, 17.12], [5.16, 7.3, 18.84], [3.44, 6.08, 18.84], [3.46, 4.84, 20.49], [-1.7, 3.66, 20.55], [-1.68, 2.43, 22.24], [3.47, 6.14, 22.17], [3.48, 4.68, 23.51], [-1.66, 3.57, 24.0], [-6.26, 9.36, 49.27], [1.15, 12.01, 48.75], [-1.07, 10.96, 48.67], [2.32, 8.3, 48.43], [6.26, 4.8, 47.36], [4.4, 3.21, 47.42], [3.36, 6.83, 46.68], [-1.09, 9.5, 46.58], [-4.48, 6.99, 46.6], [1.33, 9.67, 46.53], [-1.49, 11.63, 45.56], [0.52, 13.03, 45.62], [2.36, 8.27, 44.79], [-3.32, 6.79, 44.44], [-1.24, 8.28, 44.43], [-2.77, 4.58, 43.55], [-6.21, 9.44, 43.55], [-2.22, 9.67, 42.66], [-4.32, 8.18, 42.66], [-1.02, 13.05, 42.32], [2.87, 9.67, 41.44], [0.86, 8.26, 41.45], [-0.04, 11.66, 40.56], [-4.49, 7.01, 40.52], [-1.05, 9.44, 40.52], [4.81, 4.8, 40.49], [1.9, 6.79, 39.6], [3.91, 8.2, 39.6], [-1.08, 13.14, 38.72], [0.11, 9.22, 38.38], [2.21, 10.71, 38.38], [-6.21, 9.45, 37.5], [-2.77, 4.58, 37.5], [1.22, 12.1, 36.62], [-0.88, 10.62, 36.62], [2.41, 8.19, 36.28], [6.31, 4.8, 35.4], [4.3, 3.39, 35.4], [3.4, 6.8, 34.51], [-1.05, 9.45, 34.48], [-4.49, 7.01, 34.48], [1.37, 9.66, 34.44], [-1.54, 11.65, 33.55], [0.47, 13.06, 33.55], [2.36, 8.27, 32.67], [-3.33, 6.79, 32.33], [-1.23, 8.28, 32.33], [-2.77, 4.58, 31.45], [-6.21, 9.44, 31.45], [-2.18, 9.66, 30.58], [-4.28, 8.22, 30.6], [-1.05, 13.08, 30.31], [2.87, 9.7, 29.36], [0.88, 8.24, 29.32], [0.01, 11.61, 28.73], [-4.49, 7.08, 28.46], [-1.05, 9.45, 28.45], [4.76, 4.76, 28.45], [1.73, 6.79, 27.44], [3.78, 8.07, 27.59], [-0.83, 13.09, 26.96], [-0.34, 10.2, 26.0], [2.02, 10.87, 26.39], [3.63, 9.43, 25.61], [0.62, 6.93, 49.27], [1.15, 4.71, 48.75], [-1.07, 3.67, 48.67], [-4.56, 10.73, 48.43], [-0.62, 7.24, 47.36], [-2.48, 5.65, 47.42], [-3.52, 9.27, 46.68], [-1.09, 2.2, 46.58], [2.4, 4.56, 46.6], [1.33, 2.38, 46.53], [-1.49, 4.33, 45.56], [0.52, 5.74, 45.62], [-4.52, 10.71, 44.79], [3.56, 4.36, 44.44], [5.64, 5.84, 44.43], [-2.77, 11.88, 43.55], [0.67, 7.01, 43.55], [4.66, 7.24, 42.66], [2.56, 5.75, 42.66], [-1.02, 5.76, 42.32], [2.87, 2.37, 41.44], [0.86, 0.96, 41.45], [-0.04, 4.36, 40.56], [2.39, 4.58, 40.52], [-1.05, 2.15, 40.52], [-2.07, 7.23, 40.49], [-4.98, 9.22, 39.6], [-2.97, 10.63, 39.6], [-1.08, 5.84, 38.72], [0.11, 1.93, 38.38], [2.21, 3.41, 38.38], [0.67, 7.02, 37.5], [-2.77, 11.88, 37.5], [1.22, 4.8, 36.62], [-0.88, 3.32, 36.62], [-4.46, 10.62, 36.28], [-0.57, 7.24, 35.4], [-2.58, 5.83, 35.4], [-3.48, 9.23, 34.51], [-1.05, 2.15, 34.48], [2.39, 4.58, 34.48], [1.37, 2.36, 34.44], [-1.54, 4.35, 33.55], [0.47, 5.76, 33.55], [-4.52, 10.7, 32.67], [3.55, 4.36, 32.33], [5.65, 5.85, 32.33], [-2.77, 11.88, 31.45], [0.67, 7.01, 31.45], [4.65, 7.24, 30.53], [2.53, 5.74, 30.51], [-1.03, 5.76, 30.14], [2.83, 2.43, 29.41], [0.84, 1.03, 29.46], [-0.13, 4.32, 28.32], [2.32, 4.56, 28.34], [-1.05, 2.07, 28.38], [-2.03, 7.23, 28.25], [-5.07, 9.4, 27.64], [-2.97, 10.65, 27.68], [-1.25, 5.68, 26.43], [0.39, 1.34, 26.31], [2.35, 3.08, 26.28], [-2.37, 11.85, 25.74]], "relaxed_positions_A": [[3.44, 9.39, 7.22], [-1.72, 8.45, 6.73], [-1.72, 7.3, 8.48], [-3.44, 6.08, 8.54], [3.44, 9.73, 10.27], [-1.72, 8.51, 10.24], [-1.72, 7.3, 11.96], [-3.44, 6.08, 11.96], [3.44, 9.73, 13.68], [-1.72, 8.51, 13.68], [-1.72, 7.3, 15.4], [-3.44, 6.08, 15.4], [3.44, 9.73, 17.12], [-1.72, 8.51, 17.12], [-1.72, 7.3, 18.84], [-3.44, 6.08, 18.84], [3.41, 9.71, 20.5], [-1.73, 8.53, 20.54], [-1.76, 7.29, 22.25], [-3.48, 6.1, 22.16], [3.43, 9.45, 23.45], [-1.79, 8.3, 24.0], [-3.44, 9.39, 7.22], [-1.72, 13.32, 6.73], [-1.72, 12.16, 8.48], [-3.44, 10.95, 8.54], [-3.44, 9.73, 10.27], [-1.72, 13.37, 10.24], [-1.72, 12.16, 11.96], [-3.44, 10.95, 11.96], [-3.44, 9.73, 13.68], [-1.72, 13.38, 13.68], [-1.72, 12.16, 15.4], [-3.44, 10.95, 15.4], [-3.44, 9.73, 17.12], [5.16, 3.65, 17.12], [-1.72, 12.16, 18.84], [-3.44, 10.95, 18.84], [-3.46, 9.73, 20.56], [-1.7, 13.36, 20.56], [-1.69, 12.14, 22.3], [-3.45, 10.97, 22.35], [-3.43, 9.39, 23.69], [5.13, 3.68, 23.99], [-0.0, 14.26, 7.22], [1.72, 3.59, 6.73], [1.72, 2.43, 8.48], [0.0, 1.22, 8.54], [0.0, 14.59, 10.27], [1.72, 3.64, 10.24], [1.72, 2.43, 11.96], [0.0, 1.22, 11.96], [0.0, 14.59, 13.68], [1.72, 3.65, 13.68], [1.72, 2.43, 15.4], [0.0, 1.22, 15.4], [0.0, 14.59, 17.12], [1.72, 3.65, 17.12], [1.72, 2.43, 18.84], [0.0, 1.22, 18.84], [-6.86, 9.73, 20.58], [1.72, 3.64, 20.59], [1.7, 2.44, 22.34], [0.02, 1.21, 22.35], [-6.8, 9.73, 24.09], [1.69, 3.9, 24.07], [-0.0, 4.53, 7.22], [1.72, 8.45, 6.73], [1.72, 7.3, 8.48], [0.0, 6.08, 8.54], [0.0, 4.86, 10.27], [1.72, 8.51, 10.24], [1.72, 7.3, 11.96], [0.0, 6.08, 11.96], [0.0, 4.86, 13.68], [1.72, 8.51, 13.68], [1.72, 7.3, 15.4], [0.0, 6.08, 15.4], [0.0, 4.86, 17.12], [1.72, 8.51, 17.12], [1.72, 7.3, 18.84], [0.0, 6.08, 18.84], [-0.0, 4.87, 20.57], [1.7, 8.5, 20.55], [1.72, 7.29, 22.29], [-0.02, 6.1, 22.28], [-0.16, 4.93, 24.0], [1.77, 8.37, 24.04], [-0.0, 9.39, 7.22], [-5.16, 8.45, 6.73], [-5.16, 7.3, 8.48], [0.0, 10.95, 8.54], [0.0, 9.73, 10.27], [-5.16, 8.51, 10.24], [1.72, 12.16, 11.96], [0.0, 10.95, 11.96], [0.0, 9.73, 13.68], [-5.16, 8.51, 13.68], [1.72, 12.16, 15.4], [0.0, 10.95, 15.4], [0.0, 9.73, 17.12], [-5.16, 8.51, 17.12], [1.72, 12.16, 18.84], [0.0, 10.95, 18.84], [-0.01, 9.74, 20.58], [-5.17, 8.51, 20.58], [1.66, 12.17, 22.36], [-0.02, 10.9, 22.36], [-0.06, 9.43, 23.95], [-5.17, 8.48, 24.11], [3.44, 4.53, 7.22], [-1.72, 3.59, 6.73], [-1.72, 2.43, 8.48], [3.44, 6.08, 8.54], [3.44, 4.86, 10.27], [-1.72, 3.64, 10.24], [-1.72, 2.43, 11.96], [3.44, 6.08, 11.96], [3.44, 4.86, 13.68], [-1.72, 3.65, 13.68], [5.16, 7.3, 15.4], [3.44, 6.08, 15.4], [3.44, 4.86, 17.12], [-1.72, 3.65, 17.12], [5.16, 7.3, 18.84], [3.44, 6.08, 18.84], [3.45, 4.84, 20.51], [-1.71, 3.65, 20.54], [-1.68, 2.42, 22.25], [3.46, 6.12, 22.18], [3.46, 4.71, 23.58], [-1.67, 3.56, 23.96], [-6.17, 9.29, 49.27], [1.24, 11.94, 48.75], [-0.99, 10.9, 48.68], [2.4, 8.23, 48.44], [6.34, 4.74, 47.37], [4.48, 3.15, 47.42], [3.44, 6.77, 46.68], [-1.01, 9.43, 46.58], [-4.4, 6.93, 46.61], [1.41, 9.61, 46.54], [-1.4, 11.57, 45.57], [0.6, 12.97, 45.62], [2.44, 8.21, 44.8], [-3.24, 6.72, 44.45], [-1.15, 8.21, 44.44], [-2.69, 4.52, 43.55], [-6.13, 9.38, 43.55], [-2.13, 9.6, 42.67], [-4.24, 8.12, 42.67], [-0.94, 12.99, 42.33], [2.96, 9.6, 41.45], [0.95, 8.19, 41.45], [0.04, 11.59, 40.56], [-4.41, 6.95, 40.53], [-0.97, 9.38, 40.53], [4.89, 4.73, 40.49], [1.99, 6.72, 39.6], [3.99, 8.13, 39.6], [-1.0, 13.07, 38.73], [0.2, 9.16, 38.38], [2.3, 10.64, 38.38], [-6.13, 9.38, 37.5], [-2.69, 4.51, 37.5], [1.31, 12.04, 36.62], [-0.8, 10.55, 36.62], [2.5, 8.12, 36.28], [6.4, 4.74, 35.4], [4.39, 3.33, 35.4], [3.48, 6.73, 34.52], [-0.97, 9.38, 34.48], [-4.41, 6.94, 34.48], [1.45, 9.6, 34.44], [-1.45, 11.59, 33.56], [0.55, 13.0, 33.55], [2.44, 8.21, 32.68], [-3.24, 6.73, 32.34], [-1.14, 8.21, 32.34], [-2.69, 4.52, 31.46], [-6.13, 9.38, 31.45], [-2.11, 9.59, 30.58], [-4.2, 8.14, 30.59], [-0.96, 13.01, 30.3], [2.97, 9.63, 29.34], [0.96, 8.19, 29.32], [0.11, 11.54, 28.72], [-4.39, 7.01, 28.44], [-0.97, 9.4, 28.45], [4.88, 4.66, 28.42], [1.81, 6.72, 27.45], [3.88, 7.98, 27.56], [-0.68, 12.97, 26.91], [-0.28, 10.18, 26.04], [2.14, 10.93, 26.28], [3.67, 9.36, 25.66], [0.71, 6.86, 49.27], [1.24, 4.65, 48.75], [-0.99, 3.6, 48.68], [-4.48, 10.67, 48.44], [-0.54, 7.17, 47.37], [-2.4, 5.58, 47.42], [-3.44, 9.2, 46.68], [-1.01, 2.13, 46.58], [2.48, 4.49, 46.61], [1.41, 2.31, 46.54], [-1.4, 4.27, 45.57], [0.6, 5.67, 45.62], [-4.44, 10.64, 44.8], [3.64, 4.29, 44.45], [5.73, 5.78, 44.44], [-2.69, 11.81, 43.55], [0.75, 6.95, 43.55], [4.75, 7.17, 42.67], [2.64, 5.69, 42.67], [-0.94, 5.69, 42.33], [2.96, 2.31, 41.45], [0.95, 0.9, 41.45], [0.04, 4.3, 40.56], [2.47, 4.52, 40.53], [-0.97, 2.08, 40.53], [-1.99, 7.16, 40.49], [-4.89, 9.15, 39.6], [-2.89, 10.56, 39.6], [-1.0, 5.77, 38.73], [0.2, 1.86, 38.38], [2.3, 3.35, 38.38], [0.75, 6.95, 37.5], [-2.69, 11.81, 37.5], [1.31, 4.74, 36.62], [-0.8, 3.25, 36.62], [-4.38, 10.56, 36.28], [-0.48, 7.17, 35.4], [-2.49, 5.76, 35.4], [-3.4, 9.16, 34.52], [-0.97, 2.08, 34.48], [2.47, 4.51, 34.48], [1.45, 2.3, 34.44], [-1.45, 4.29, 33.56], [0.55, 5.7, 33.55], [-4.44, 10.64, 32.68], [3.63, 4.29, 32.34], [5.74, 5.78, 32.34], [-2.69, 11.81, 31.46], [0.75, 6.95, 31.45], [4.75, 7.17, 30.53], [2.63, 5.68, 30.51], [-0.94, 5.68, 30.14], [2.92, 2.36, 29.4], [0.93, 0.95, 29.45], [-0.03, 4.24, 28.32], [2.42, 4.5, 28.35], [-0.95, 1.99, 28.38], [-1.95, 7.17, 28.22], [-4.99, 9.35, 27.6], [-2.89, 10.58, 27.67], [-1.17, 5.56, 26.39], [0.43, 1.33, 26.3], [2.39, 3.06, 26.27], [-2.34, 11.82, 25.74]], "largest_force_eV_per_A": 0.017}, "notes_on_the_results": {"warnings": ["IrAs₃'s bare levels, and so the dipole, are those of its partly filled plane, and may be far from a real surface's. So may the line-up, where the crystals hardly bond."]}, "run_times": ["structure search with the learned potential PET-MAD and D3 (260 atoms): 915 s on 16 vCPUs (AMD EPYC).", "r²SCAN+rVV10 potentials and edges of a bulk crystal in our DFT code, 2 runs (2 to 16 atoms): 4 to 7 s each on 16 vCPUs (AMD EPYC).", "HSE06 band edges of a bulk crystal in our DFT code, 2 runs (2 to 16 atoms): 6 to 31 s each on 16 vCPUs (AMD EPYC).", "r²SCAN+rVV10 relaxation of a slab in our DFT code, 5 runs (128 to 260 atoms): 52 to 1,327 s each on 16 vCPUs (AMD EPYC, Intel Xeon).", "r²SCAN+rVV10 single point of a slab in our DFT code, 5 runs (128 to 260 atoms): 59 to 463 s each on 16 vCPUs (AMD EPYC, Intel Xeon)."]}